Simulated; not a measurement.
{"formula": "La2MnRh3Ge4", "space_group": "P-4m2", "property": "magnetic ground state among collinear orders", "method": {"name": "r²SCAN", "program": "dft", "known_error": "On metals of V to Ni other than oxides and halides in our tests, it told rightly whether a magnet has a net moment or is an antiferromagnet in 82 of 96, made strong magnets' net moments 14% too large on average, and gave moments to 13 of 22 that have no magnetic order. Its competing phases and elements may have used any of our builds. Put on one zero, their energies agreed within 0.13 meV per atom in nine of ten, but about one magnetic run in fifty ended in another state."}, "notes": ["The moments are spins alone, and a site's is that within a sphere whose radius is about 0.4 of its atom's shortest bond.", "A label such as Ge2 counts that element's sites, in the structure's order.", "Plain r²SCAN's moments in the antiferromagnetic metals that we tested were about right where the measured ones are large, but 1 to 2 μB too high where those are about 2 μB or less. Plain r²SCAN also gives moments, small or large, to many metals that have no magnetic order."], "caution": "Some of these results are doubtful; see the notes after them.", "values": {"magnetic_order": "antiferromagnetic", "kind_of_order_is_decided_in_this_method": true, "net_moment_μB_per_formula_unit": 0.0, "site_moments_μB": {"Mn": [3.61, -3.61], "Ge2": [0.07, -0.07, 0.0]}, "list_of_orders": [{"order": "the ground state's order (spins opposed in half of the Mn–Mn pairs at 4.20 Å and all at 10.70 Å)", "energy_meV_per_magnetic_atom": -72}, {"order": "spins opposed in half of the Mn–Mn pairs at 4.20 Å and half at 10.70 Å", "energy_meV_per_magnetic_atom": -67}, {"order": "spins opposed in half of the Mn–Mn pairs at 4.20 Å and none at 10.70 Å", "energy_meV_per_magnetic_atom": -66}, {"order": "spins opposed in none of the Mn–Mn pairs at 4.20 Å and all at 10.70 Å", "energy_meV_per_magnetic_atom": -11.7}, {"order": "parallel spins", "energy_meV_per_magnetic_atom": 0}, {"order": "spins opposed in all of the Mn–Mn pairs at 4.20 Å and all at 10.70 Å", "energy_meV_per_magnetic_atom": 29}]}, "structure": {"cell": {"a": 4.182, "c": 10.756}, "sites": [["La", "2g", 0, 0.5, 0.252], ["Mn", "1a", 0, 0, 0], ["Rh", "1b", 0.5, 0.5, 0], ["Rh", "1c", 0.5, 0.5, 0.5], ["Rh", "1d", 0, 0, 0.5], ["Ge", "2g", 0, 0.5, 0.621], ["Ge", "2g", 0, 0.5, 0.87]], "relaxed_in": "r²SCAN", "starting_structure": "a guess, made by putting other elements into another crystal's structure, and relaxing or resizing it with learned potentials"}, "ground_state": {"method": "r²SCAN", "program": "dft", "energy_above_hull_meV_per_atom": 4}, "notes_on_the_results": {"notes": ["By their coarse meshes of k-points, the list's energies can be several meV off.", "Spins are opposed in half of the Mn–Mn pairs at 4.18 Å and in all at 5.91 Å. The spins form alternating (101) layers, 3.9 Å apart.", "This is the lowest state found from seven collinear starts. The list's distances and energies, per Mn, are from rougher runs with fewer k-points, on the structure relaxed from parallel spins. With the two compared states relaxed and with the full k-points, this state lies 71 meV per Mn below parallel spins. The list leaves out further states, from +33 up.", "In its magnetic order, a distortion shifts atoms by up to 0.01 Å, which is averaged out in the structure that is given."]}}